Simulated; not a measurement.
{"material": "P4₂/mnm TiO₂(100) on F-43m ZnS(110)", "family": "junctions of semiconductors and insulators", "design": {"substrate": "ZnS", "film": "TiO2", "fit": 1}, "method": "One abrupt interface between two stoichiometric slabs in vacuum, at 0 K, with the film strained to the substrate. Indices are on the axes of each space group's standard setting. Each crystal was relaxed beforehand in r²SCAN+rVV10 in VASP. The learned potential PET-MAD ranked its faces and endings, and with D3 chose the arrangement, and but for magnetic metals and some other magnets set the film's thinning and inner displacements and each slab's far face, which DFT holds as they are. r²SCAN+rVV10 in our DFT code (PAW, 480 eV, dipole correction) relaxed up to 6 Å on each side of the interface, and the same atoms of each slab alone, for up to three pairs of endings. The values are those of the pair with the highest work of separation less the cost of its two cuts, which is the potential's less what the bare slabs gain in DFT. Band edges are those of the unstrained bulk crystals in HSE06, plus any spin–orbit shift from r²SCAN in VASP, lined up by the atoms' potentials in each slab's middle, and followed to the interface along any field there.", "check_against_measurements": {"summary": "The valence offsets were compared with published measurements on 103 pairs, whatever face was measured, and the conduction offsets on 40, many of them derived from measured gaps. They were 0.91 and 0.93 eV off (root mean square). Half of the valence offsets were within 0.38 eV, but 19 missed by over 1 eV, and the worst by 3.9 eV. Sorted afterwards, those with a face that is said to be made neutral by a partly filled plane, or with a warning of a field, did no better than predicting no change, and those with a gap of over 6 eV were about 1.2 eV off. The work and the dipole are unchecked. About a fifth of the library was added after this comparison: most of its magnets, ordered alloys and semimetals, every crystal of over 24 atoms, and those with Pr, Nd or a noble gas.", "properties": {"valence offset": {"bar": "missed, with a mean error in a change of 0.92 eV, against a bar of 0.35 and 1.76 for predicting no change", "least_change_taken_as_resolved": "0.95 eV"}, "conduction offset": {"bar": "missed, with a mean error in a change of 0.70 eV, against a bar of 0.35 and 1.42 for predicting no change", "least_change_taken_as_resolved": "0.95 eV"}}}, "known_limit": "Our DFT code often warns that a k-mesh, which is shifted off Γ, lacks the crystal's symmetry. For 107 bulk crystals with that warning, the HSE06 gaps were within 0.1 eV of VASP's. Its effect on the slabs is untested.", "warnings": ["Nothing tests how far the two crystals would react in time, or whether this interface could be grown. Other faces, endings or oxygen contents can give very different values."], "substrate": {"formula": "ZnS", "space_group": "F-43m", "lattice_lengths_A": [5.37, 5.37, 5.37], "face": "(110)", "cells_in_the_ending": 1, "outer_planes_before_relaxing": "ZnS, ZnS at 1.9 Å", "on_the_relaxed_bare_face": "each element's outermost atom lies at a depth of 0.0 Å for S and 0.6 Å for Zn", "hse06_gap_eV": 3.4, "r2scan_rvv10_gap_without_spin_orbit_coupling_eV": 2.7, "spin_orbit_coupling_included": true, "bare_ionisation_energy_eV": 6.79, "bare_electron_affinity_eV": 3.39}, "film": {"formula": "TiO2", "space_group": "P4_2/mnm", "lattice_lengths_A": [4.587, 4.587, 2.957], "face": "(100)", "cells_in_the_ending": 1, "outer_planes_before_relaxing": "O, Ti at 0.9 Å, O at 1.8 Å, O at 2.3 Å", "on_the_relaxed_bare_face": "each element's outermost atom lies at a depth of 0.0 Å for O and 0.9 Å for Ti", "note": "The lattice lengths are the unstrained crystal's, and the bare levels the strained film's.", "hse06_gap_eV": 3.37, "r2scan_rvv10_gap_without_spin_orbit_coupling_eV": 2.21, "spin_orbit_coupling_included": false, "bare_ionisation_energy_eV": 8.17, "bare_electron_affinity_eV": 4.79}, "fit": "3 cells of TiO₂(100) on 2 of ZnS(110), with [01-1] along [001], in 40.8 Å² and 112 atoms; the film is strained by +4.8% and −4.4% in the plane and +0.3% along its normal", "values": {"valence_offset_eV": -1.73, "conduction_offset_eV": -1.76, "work_of_separation_J_per_m2": 0.35, "shortest_distance_across_A": 2.06, "interface_dipole_eV": -0.36, "alignment": "staggered (type II), with the lower conduction edge in TiO₂ and the higher valence edge in ZnS"}, "standard_errors": {}, "definitions": {"valence_offset_eV": "The film's valence edge less the substrate's.", "conduction_offset_eV": "The film's conduction edge less the substrate's.", "work_of_separation_J_per_m2": "The energy to part the interface into two relaxed slabs, with the film still strained.", "shortest_distance_across_A": "The shortest distance between an atom of the substrate and one of the film.", "interface_dipole_eV": "How far joining raises the film's levels against the substrate's, from where a common vacuum level puts them."}, "search": ["the learned potential PET-MAD, with D3's dispersion, relaxed 32 placings, and has a work of separation of 0.43 J/m² for this one", "ZnS ends, before relaxing and in one cell of its face, in ZnS, ZnS at 1.9 Å", "TiO₂ ends, before relaxing and in one cell of its face, in O, Ti at 0.9 Å, O at 1.8 Å, O at 2.3 Å"], "other_endings": [], "bonding": "shortest distance across 2.06 Å (O–Zn, the film's atom first); contacts within 1.17 times their covalent radii and 0.7 Å of both atoms' shortest: O–Zn 4.9 per nm² at 2.06–2.07 Å, Ti–S 2.5 per nm² at 2.57 Å", "structure": {"cell_A": [[0.0, 5.37, 0.0], [-7.595, 0.0, 0.0], [0.0, 0.0, 50.4]], "symbols": "Zn S Zn S Zn S Zn S Zn S Zn S Zn S Zn S Zn S Zn S Zn S Zn S Zn S Zn S Zn S Zn S Zn S Zn S Zn S Zn S O Ti O O Ti O O Ti O O Ti O O Ti O O Ti O O Ti O O Ti O O Ti O O Ti O O Ti O O Ti O O Ti O O Ti O O Ti O O Ti O O Ti O O Ti O O Ti O O Ti O O Ti O O Ti O O Ti O O Ti O", "substrate_atoms": 40, "positions_from_the_learned_potential_A": [[-1.9, 3.07, 7.34], [-0.0, 4.12, 6.78], [-3.8, 5.37, 8.72], [-1.9, 1.34, 8.82], [-1.9, 2.7, 10.72], [-3.8, 4.05, 10.68], [-0.0, 5.37, 12.6], [-1.9, 1.34, 12.6], [-1.9, 2.69, 14.49], [-0.0, 4.03, 14.49], [-3.8, 0.0, 16.39], [-1.9, 1.34, 16.39], [-1.9, 2.69, 18.29], [-3.8, 4.03, 18.29], [-3.75, 5.34, 20.22], [-1.91, 1.39, 20.22], [-1.86, 2.67, 22.24], [-3.81, 4.0, 22.12], [-3.94, 0.33, 23.7], [-1.76, 1.04, 23.89], [-5.7, 3.07, 7.34], [-3.8, 4.12, 6.78], [-7.59, 5.37, 8.72], [-5.7, 1.34, 8.82], [-5.7, 2.7, 10.72], [-7.59, 4.05, 10.68], [-3.8, 5.37, 12.6], [-5.7, 1.34, 12.6], [-5.7, 2.69, 14.49], [-3.8, 4.03, 14.49], [0.0, 0.0, 16.39], [-5.7, 1.34, 16.39], [-5.7, 2.69, 18.29], [0.0, 4.03, 18.29], [-0.04, 0.03, 20.19], [-5.68, 1.29, 20.12], [-5.74, 2.69, 21.96], [-7.59, 4.03, 22.04], [-7.29, 5.31, 23.93], [-5.79, 1.63, 23.93], [-6.58, 1.65, 43.62], [-7.55, 0.33, 42.72], [-5.59, 0.25, 41.92], [-0.59, 1.23, 41.31], [-7.53, 2.96, 40.44], [-6.7, 4.49, 39.58], [-6.69, 1.8, 39.02], [-7.49, 0.24, 38.14], [-5.72, 0.42, 37.25], [-0.66, 1.32, 36.72], [-7.49, 2.93, 35.83], [-6.72, 4.54, 34.95], [-6.72, 1.85, 34.41], [-7.49, 0.24, 33.53], [-5.72, 0.42, 32.65], [-0.66, 1.32, 32.11], [-7.49, 2.93, 31.23], [-6.72, 4.56, 30.33], [-6.72, 1.87, 29.74], [-7.48, 0.33, 29.0], [-5.72, 0.38, 28.03], [-0.58, 1.2, 27.25], [-7.52, 3.09, 26.66], [-6.64, 4.4, 25.64], [-1.52, 5.23, 43.62], [-2.49, 3.91, 42.72], [-0.53, 3.83, 41.92], [-3.12, 4.81, 41.31], [-2.46, 1.17, 40.44], [-1.64, 2.7, 39.58], [-1.63, 0.01, 39.02], [-2.42, 3.82, 38.14], [-0.66, 4.0, 37.25], [-3.19, 4.9, 36.72], [-2.42, 1.14, 35.83], [-1.66, 2.75, 34.95], [-1.66, 0.06, 34.41], [-2.42, 3.82, 33.53], [-0.66, 4.0, 32.65], [-3.19, 4.9, 32.11], [-2.42, 1.14, 31.23], [-1.65, 2.71, 30.38], [-1.62, 0.08, 29.77], [-2.39, 3.87, 28.93], [-0.54, 3.97, 28.11], [-3.25, 4.66, 27.64], [-2.28, 1.41, 26.45], [-1.63, 3.01, 25.92], [-4.05, 3.44, 43.62], [-5.02, 2.12, 42.72], [-3.06, 2.04, 41.92], [-5.65, 3.02, 41.31], [-5.0, 4.75, 40.44], [-4.17, 0.91, 39.58], [-4.16, 3.59, 39.02], [-4.95, 2.03, 38.14], [-3.19, 2.21, 37.25], [-5.72, 3.11, 36.72], [-4.96, 4.72, 35.83], [-4.19, 0.96, 34.95], [-4.19, 3.64, 34.41], [-4.95, 2.03, 33.53], [-3.19, 2.21, 32.65], [-5.72, 3.11, 32.11], [-4.96, 4.72, 31.23], [-4.19, 0.89, 30.31], [-4.18, 3.54, 29.83], [-4.83, 2.07, 28.88], [-3.13, 2.09, 28.0], [-5.61, 2.99, 27.4], [-5.0, 4.75, 26.73], [-3.91, 0.47, 25.73]], "relaxed_positions_A": [[-1.9, 3.07, 7.34], [-0.0, 4.12, 6.78], [-3.8, 5.37, 8.72], [-1.9, 1.34, 8.82], [-1.9, 2.7, 10.72], [-3.8, 4.05, 10.68], [0.0, 5.37, 12.6], [-1.9, 1.34, 12.6], [-1.9, 2.69, 14.49], [0.0, 4.03, 14.49], [-3.8, 0.0, 16.39], [-1.9, 1.34, 16.39], [-1.9, 2.69, 18.29], [-3.8, 4.03, 18.29], [-3.76, 5.34, 20.21], [-1.92, 1.38, 20.23], [-1.87, 2.67, 22.22], [-3.82, 4.0, 22.13], [-3.96, 0.33, 23.7], [-1.78, 1.06, 23.92], [-5.7, 3.07, 7.34], [-3.8, 4.12, 6.78], [-7.59, 5.37, 8.72], [-5.7, 1.34, 8.82], [-5.7, 2.7, 10.72], [-7.59, 4.05, 10.68], [-3.8, 5.37, 12.6], [-5.7, 1.34, 12.6], [-5.7, 2.69, 14.49], [-3.8, 4.03, 14.49], [0.0, 0.0, 16.39], [-5.7, 1.34, 16.39], [-5.7, 2.69, 18.29], [0.0, 4.03, 18.29], [-0.04, 0.03, 20.17], [-5.68, 1.3, 20.14], [-5.74, 2.69, 21.96], [-7.6, 4.03, 22.04], [-7.3, 5.32, 23.92], [-5.81, 1.64, 23.96], [-6.57, 1.63, 43.61], [-7.54, 0.31, 42.71], [-5.58, 0.24, 41.91], [-0.58, 1.22, 41.3], [-7.52, 2.94, 40.43], [-6.69, 4.48, 39.57], [-6.68, 1.79, 39.01], [-7.48, 0.23, 38.13], [-5.71, 0.41, 37.24], [-0.65, 1.31, 36.71], [-7.48, 2.92, 35.83], [-6.71, 4.53, 34.94], [-6.71, 1.84, 34.41], [-7.48, 0.23, 33.52], [-5.71, 0.41, 32.64], [-0.65, 1.31, 32.1], [-7.48, 2.92, 31.22], [-6.72, 4.56, 30.35], [-6.73, 1.87, 29.76], [-7.45, 0.33, 28.98], [-5.7, 0.39, 28.04], [-0.56, 1.21, 27.25], [-7.49, 3.09, 26.65], [-6.64, 4.41, 25.65], [-1.51, 5.21, 43.61], [-2.48, 3.9, 42.71], [-0.52, 3.82, 41.91], [-3.11, 4.8, 41.3], [-2.46, 1.15, 40.43], [-1.63, 2.69, 39.57], [-1.62, -0.0, 39.01], [-2.41, 3.81, 38.13], [-0.65, 3.99, 37.24], [-3.18, 4.89, 36.71], [-2.41, 1.13, 35.83], [-1.65, 2.74, 34.94], [-1.65, 0.05, 34.41], [-2.41, 3.81, 33.52], [-0.65, 3.99, 32.64], [-3.18, 4.89, 32.1], [-2.41, 1.13, 31.22], [-1.65, 2.72, 30.39], [-1.62, 0.09, 29.76], [-2.35, 3.86, 28.92], [-0.52, 3.97, 28.12], [-3.27, 4.62, 27.65], [-2.25, 1.41, 26.42], [-1.62, 3.03, 25.93], [-4.04, 3.42, 43.61], [-5.01, 2.1, 42.71], [-3.05, 2.03, 41.91], [-5.64, 3.01, 41.3], [-4.99, 4.74, 40.43], [-4.16, 0.9, 39.57], [-4.15, 3.58, 39.01], [-4.95, 2.02, 38.13], [-3.18, 2.2, 37.24], [-5.71, 3.1, 36.71], [-4.95, 4.71, 35.83], [-4.18, 0.94, 34.94], [-4.18, 3.63, 34.41], [-4.95, 2.02, 33.52], [-3.18, 2.2, 32.64], [-5.71, 3.1, 32.1], [-4.95, 4.71, 31.22], [-4.19, 0.89, 30.33], [-4.18, 3.54, 29.84], [-4.8, 2.06, 28.87], [-3.11, 2.06, 28.03], [-5.62, 2.99, 27.42], [-5.0, 4.76, 26.73], [-3.9, 0.47, 25.76]], "largest_force_eV_per_A": 0.049}, "run_times": ["structure search with the learned potential PET-MAD and D3 (112 atoms): 218 s on 16 vCPUs (AMD EPYC).", "r²SCAN+rVV10 potentials and edges of a bulk crystal in our DFT code, 2 runs (2 to 6 atoms): 4 s each on 16 vCPUs (AMD EPYC).", "HSE06 band edges of a bulk crystal in our DFT code, 2 runs (2 to 6 atoms): 6 to 9 s each on 16 vCPUs (AMD EPYC, Intel Xeon).", "r²SCAN+rVV10 relaxation of a slab in our DFT code, 3 runs (40 to 112 atoms): 28 to 220 s each on 16 vCPUs (AMD EPYC, Intel Xeon).", "r²SCAN+rVV10 single point of a slab in our DFT code, 3 runs (40 to 112 atoms): 23 to 117 s each on 16 vCPUs (AMD EPYC)."]}